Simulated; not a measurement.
{"formula": "RaGaAtO6", "space_group": "P312", "property": "Bader charges", "method": {"name": "r²SCAN, with Bader's analysis of the density", "program": "our DFT code", "known_error": "In our tests on over 100 crystals, our DFT code's and VASP's mean charges of an element differed by 0.01 e in the median, and by about 0.3 e at most, in perchlorates, where our DFT code's match a calculation with all the electrons."}, "notes": ["A Bader charge is not an oxidation state: in a salt it's usually smaller, and in an alloy it also counts how the atoms share the space.", "Our own script averages the atoms' charges, and gives any maximum of the density on a bond between two like atoms of a non-metal or metalloid to those atoms.", "The values leave out spin–orbit coupling.", "The remaining notes are on the crystal's structure and ground state.", "Nearly all the compounds of At and Ra from which the hull is built are copies of like elements' compounds, so a missing competing phase is likelier than usual.", "Spin–orbit coupling, left out unless a result names it, is strong in At. In our r²SCAN tests it raised four astatides' formation energies by 0.2 eV per At atom, lowered KAtF₄'s by as much, and narrowed the astatides' gaps by up to 0.9 eV.", "The gap in r²SCAN is typically 20 to 30% too narrow, by our tests."], "structure": {"cell": {"a": 5.313, "c": 6.015}, "sites": [["Ra", "1a", 0, 0, 0], ["Ga", "1d", "1/3", "2/3", 0.5], ["At", "1f", "2/3", "1/3", 0.5], ["O", "6l", 0.0007, 0.3886, 0.6891]], "relaxed_in": "r²SCAN", "starting_structure": "a guess, made by putting other elements into another crystal's structure, with its cell estimated from like compounds, by learned potentials and a fit to DFT's volumes"}, "values": {"mean_charges_e": {"Ra": 1.75, "Ga": 2.0, "At": 3.29, "O": -1.17}, "mean_basin_volumes_Å3": {"Ra": 30.3, "Ga": 7.2, "At": 11.6, "O": 16.1}}, "ground_state": {"method": "r²SCAN", "program": "our DFT code", "energy_above_hull_meV_per_atom": 63, "magnetic_order": "none"}, "run_times": {"this_property": ["Our DFT code, r²SCAN single point with Bader charges (9 atoms, 294 k-points): 23 s on 4 vCPUs (Intel Xeon)."]}}